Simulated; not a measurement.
{"material": "Fd-3m ZrW₂(111) on R3m MoS₂(0001)", "family": "metals on semiconductors and insulators", "design": {"substrate": "MoS2 R3m", "film": "ZrW2", "fit": 1}, "method": "One abrupt interface between two stoichiometric slabs in vacuum, at 0 K, with the film strained to the substrate. Indices are on the axes of each space group's standard setting. Each crystal was relaxed beforehand in r²SCAN+rVV10 in VASP. The learned potential PET-MAD ranked its faces and endings, and with D3 chose the arrangement, and but for magnetic metals and some other magnets set the film's thinning and inner displacements and each slab's far face, which DFT holds as they are. r²SCAN+rVV10 in our DFT code (PAW, 480 eV, dipole correction) relaxed up to 6 Å on each side of the interface, and the same atoms of each slab alone, for up to three pairs of endings. The values are those of the pair with the highest work of separation less the cost of its two cuts, which is the potential's less what the bare slabs gain in DFT. Band edges are those of the unstrained bulk crystals in HSE06, plus any spin–orbit shift from r²SCAN in VASP, lined up by the atoms' potentials in each slab's middle, and followed to the interface along any field there.", "check_against_measurements": {"summary": "The barriers were compared with published measurements on 249 pairs, whatever face was measured and with a pair's two barriers related by its measured gap, and were 0.45 eV off for electrons and 0.53 for holes (root mean square), with the largest misses on wide gaps. Their differences between two substrates under one metal beat predicting none, though for electrons only narrowly without the gaps of over 5 eV, but those between two metals on one substrate didn't: they were 0.44 eV off against 0.38, though 70% of those measured at 0.2 eV or more had the right sign. The works were compared with those of 62 pairs, mostly from liquid drops on ceramics or glass and then raised by 28% (the median by which the solid metals' calculated surface energies exceed their liquids' measured surface tensions), and were 0.76 J/m² too high on average, most of all on nitrides, SiC and diamond, and their differences were worse than predicting none (1.04 against 0.54 J/m²). The dipole is unchecked. Where two metals' barriers were calculated to differ by 0.65 eV or more, the measured difference was typically a third of that, so a ranking of metals is the calculation's, and may not hold in real contacts. The 25 electron barriers that were calculated at 0.6 eV or less, with 1.5 eV or more for holes, were 0.5 eV too low on average. About a fifth of the library was added after this comparison: most of its magnets, ordered alloys and semimetals, every crystal of over 24 atoms, and those with Pr, Nd or a noble gas. Eleven electron barriers with those metals, seven of them Cr's, were then 0.77 eV off, or 0.43 without Cr on BN, which was 2.2 eV too low. Three more were stopped unfinished.", "properties": {"electron barrier": {"bar": "missed, with an error in a change of substrate of 0.63 eV, against a bar of 0.40 and 1.31 for predicting no change", "least_change_taken_as_resolved": "0.65 eV"}, "hole barrier": {"bar": "missed, with an error in a change of substrate of 0.80 eV, against a bar of 0.40 and 1.71 for predicting no change", "least_change_taken_as_resolved": "0.8 eV"}}, "failed": {"a barrier's change between two metals on one substrate": "an error of 0.44 eV, against a bar of 0.40 and 0.38 for predicting no change", "work of separation": "an error in a change of 1.04 J/m², against a bar of 0.45 and 0.54 for predicting no change"}}, "known_limit": "Against measurements of liquid metals on crystals with a gap, this method's works of separation did worse than predicting no change. They are those of ideal, clean faces, and can be many times the measured ones, above all on diamond, SiC and nitrides. Our DFT code often warns that a k-mesh, which is shifted off Γ, lacks the crystal's symmetry. For 107 bulk crystals with that warning, the HSE06 gaps were within 0.1 eV of VASP's. Its effect on the slabs is untested.", "warnings": ["Nothing tests how far the two crystals would react in time, or whether this interface could be grown. Other faces, endings or oxygen contents can give very different values."], "substrate": {"formula": "MoS2", "space_group": "R3m", "lattice_lengths_A": [3.178, 3.178, 18.608], "face": "(0001)", "cells_in_the_ending": 1, "outer_planes_before_relaxing": "S, Mo at 1.6 Å", "on_the_relaxed_bare_face": "each element's outermost atom lies at a depth of 0.0 Å for S and 1.6 Å for Mo", "hse06_gap_eV": 1.41, "r2scan_rvv10_gap_without_spin_orbit_coupling_eV": 1.02, "spin_orbit_coupling_included": true, "bare_ionisation_energy_eV": 5.74, "bare_electron_affinity_eV": 4.33}, "film": {"formula": "ZrW2", "space_group": "Fd-3m", "lattice_lengths_A": [7.607, 7.607, 7.607], "face": "(111)", "cells_in_the_ending": 1, "outer_planes_before_relaxing": "Zr, W at 0.5 Å, Zr at 1.1 Å, W₃ at 2.7 Å", "on_the_relaxed_bare_face": "each element's outermost atom lies at a depth of 0.0 Å for Zr and 0.5 Å for W", "note": "The lattice lengths are the unstrained crystal's, and the bare levels the strained film's.", "bare_work_function_eV": 3.47}, "fit": "1 cell of ZrW₂(111) on 3 of MoS₂(0001), with [1-10] along [10-10], in 26.2 Å² and 54 atoms; the film is strained by +2.3% and +2.3% in the plane and −1.6% along its normal", "values": {"electron_barrier_eV": 0.7, "hole_barrier_eV": 0.71, "work_of_separation_J_per_m2": 2.59, "shortest_distance_across_A": 2.46, "interface_dipole_eV": -1.56}, "standard_errors": {}, "definitions": {"electron_barrier_eV": "The substrate's conduction edge less the Fermi level.", "hole_barrier_eV": "The Fermi level less the substrate's valence edge.", "work_of_separation_J_per_m2": "The energy to part the interface into two relaxed slabs, with the film still strained.", "shortest_distance_across_A": "The shortest distance between an atom of the substrate and one of the film.", "interface_dipole_eV": "How far joining raises the film's levels against the substrate's, from where a common vacuum level puts them."}, "search": ["the learned potential PET-MAD, with D3's dispersion, relaxed 30 placings of 3 pairs of endings, and has a work of separation of 2.65 J/m² for this one", "MoS₂ ends, before relaxing and in one cell of its face, in S, Mo at 1.6 Å", "ZrW₂ ends, before relaxing and in one cell of its face, in Zr, W at 0.5 Å, Zr at 1.1 Å, W₃ at 2.7 Å"], "other_endings": ["in the same DFT with ZrW₂ ending in W₃, Zr at 1.6 Å, W at 2.2 Å, Zr at 2.7 Å, which ranks 0.58 J/m² behind: electron barrier 0.66 eV, hole barrier 0.75 eV, dipole −0.03 eV and work of separation 1.99 J/m², with a bare work function of 4.95 eV for ZrW₂ and W–S nearest across (its joined cell's furthest atom, of W, moved 0.22 Å)", "in the same DFT with ZrW₂ ending in Zr, W₃ at 1.6 Å, which ranks 1.31 J/m² behind: electron barrier 0.57 eV, hole barrier 0.84 eV, dipole −1.91 eV and work of separation 1.48 J/m², with a bare work function of 2.98 eV for ZrW₂ and Zr–S nearest across (its joined cell's furthest atom, of Zr, moved 0.37 Å)"], "bonding": "shortest distance across 2.46 Å (W–S, the film's atom first); contacts within 1.17 times their covalent radii and 0.7 Å of both atoms' shortest: W–S 11.4 per nm² at 2.46 Å, Zr–S 22.9 per nm² at 2.47–2.87 Å", "structure": {"cell_A": [[0.0, 5.504, 0.0], [-4.766, -2.752, 0.0], [0.0, 0.0, 48.0]], "symbols": "S Mo S S Mo S S Mo S S Mo S S Mo S S Mo S S Mo S S Mo S S Mo S S Mo S S Mo S S Mo S W W W Zr W Zr W W W Zr W Zr W W W Zr W Zr", "substrate_atoms": 36, "positions_from_the_learned_potential_A": [[-1.59, 0.93, 6.95], [-1.59, 2.76, 8.5], [-1.59, 0.93, 10.06], [-3.18, 0.0, 13.09], [-3.18, 1.83, 14.65], [-3.18, 0.0, 16.2], [-3.18, 1.83, 19.29], [-1.59, 0.92, 20.85], [-3.18, 1.83, 22.4], [-1.57, 0.92, 25.37], [-1.58, 2.75, 26.92], [-1.67, 0.93, 28.6], [-3.18, -1.83, 6.95], [-3.18, 0.01, 8.5], [-3.18, -1.82, 10.06], [-0.0, 0.0, 13.09], [-0.0, 1.83, 14.65], [-4.77, -2.75, 16.2], [-4.77, -0.92, 19.29], [-3.18, -1.83, 20.85], [-4.77, -0.92, 22.4], [-3.17, 3.65, 25.36], [-3.17, -0.01, 26.88], [-3.11, -1.76, 28.6], [-0.0, 3.68, 6.95], [-0.0, 0.01, 8.5], [-0.0, 3.68, 10.06], [-1.59, 2.75, 13.09], [-1.59, 4.59, 14.65], [-1.59, 2.75, 16.2], [-1.59, 4.59, 19.29], [-0.0, 3.67, 20.85], [-1.59, 4.59, 22.4], [-4.77, 0.92, 25.37], [-4.75, 2.75, 26.9], [-4.72, 0.83, 28.6], [-2.36, 4.09, 41.05], [-0.03, 2.75, 41.05], [-2.36, 1.41, 41.05], [-4.76, 2.75, 39.63], [-3.17, -0.0, 39.0], [-1.58, 2.75, 38.48], [-3.96, 1.37, 36.84], [-1.58, -0.0, 36.84], [-3.96, -1.38, 36.84], [-1.58, 2.75, 35.21], [-4.76, 2.75, 34.68], [-3.17, -0.0, 34.13], [-0.79, 1.39, 32.54], [-3.15, 2.76, 32.53], [-0.79, 4.11, 32.54], [-3.17, -0.0, 30.91], [-1.58, 2.75, 30.24], [-4.76, 2.75, 30.13]], "relaxed_positions_A": [[-1.59, 0.93, 6.95], [-1.59, 2.76, 8.5], [-1.59, 0.93, 10.06], [-3.18, 0.0, 13.09], [-3.18, 1.83, 14.65], [-3.18, 0.0, 16.2], [-3.18, 1.83, 19.29], [-1.59, 0.92, 20.85], [-3.18, 1.83, 22.4], [-1.57, 0.92, 25.45], [-1.58, 2.75, 26.98], [-1.66, 0.93, 28.64], [-3.18, -1.83, 6.95], [-3.18, 0.01, 8.5], [-3.18, -1.82, 10.06], [0.0, 0.0, 13.09], [0.0, 1.83, 14.65], [-4.77, -2.75, 16.2], [-4.77, -0.92, 19.29], [-3.18, -1.83, 20.85], [-4.77, -0.92, 22.4], [-3.18, 3.65, 25.44], [-3.17, -0.01, 26.96], [-3.12, -1.77, 28.64], [-0.0, 3.68, 6.95], [-0.0, 0.01, 8.5], [-0.0, 3.68, 10.06], [-1.59, 2.75, 13.09], [-1.59, 4.59, 14.65], [-1.59, 2.75, 16.2], [-1.59, 4.59, 19.29], [0.0, 3.67, 20.85], [-1.59, 4.59, 22.4], [-4.77, 0.93, 25.45], [-4.76, 2.75, 26.99], [-4.73, 0.85, 28.64], [-2.36, 4.09, 41.09], [-0.03, 2.75, 41.09], [-2.36, 1.41, 41.09], [-4.76, 2.75, 39.67], [-3.17, 0.0, 39.04], [-1.58, 2.75, 38.52], [-3.96, 1.37, 36.88], [-1.58, 0.0, 36.88], [-3.97, -1.38, 36.88], [-1.58, 2.75, 35.25], [-4.76, 2.75, 34.73], [-3.17, 0.0, 34.17], [-0.79, 1.39, 32.58], [-3.15, 2.75, 32.58], [-0.8, 4.11, 32.58], [-3.17, 0.0, 30.89], [-1.58, 2.75, 30.28], [-4.76, 2.75, 30.21]], "largest_force_eV_per_A": 0.018}, "run_times": ["structure search with the learned potential PET-MAD and D3 (54 atoms): 98 s on 16 vCPUs (Intel Xeon).", "r²SCAN+rVV10 potentials and edges of a bulk crystal in our DFT code (3 atoms): 9 s on 16 vCPUs (AMD EPYC).", "HSE06 band edges of a bulk crystal in our DFT code (3 atoms): 17 s on 16 vCPUs (AMD EPYC).", "r²SCAN+rVV10 relaxation of a slab in our DFT code, 7 runs (18 to 54 atoms): 34 to 270 s each on 16 vCPUs (AMD EPYC, Intel Xeon).", "r²SCAN+rVV10 single point of a slab in our DFT code, 7 runs (18 to 54 atoms): 31 to 223 s each on 16 vCPUs (AMD EPYC, Intel Xeon)."]}